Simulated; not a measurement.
{"series": "Adsorption of the monoaminosilanes on bare Cu₂O(111)", "what_changes": "the amino group", "about": "These values are gathered from the members' own records, and the series may have further members that aren't given here. A pair of members is compared in the methods that have both. The methods disagree on it if two put it in opposite orders, each by more than any stated margin, and it's otherwise too close to tell if one is within that margin. Signs are counted likewise. A percentage is null where the mean size is within the margin. Agreement between methods doesn't show that they're right.", "quantities": [{"quantity": "adsorption energy, in eV", "methods_and_checks": ["Plane-wave PAW DFT, with one adsorbate in a periodic slab's cell. A learned potential proposed the poses, r²SCAN+rVV10 relaxed the best, and the other functionals took its lowest structure, which they relaxed again on metals and left as it was elsewhere, so another form may be lower in them. Each value is for the lowest structure found in which the adsorbate stays whole, counted from the clean slab and the free adsorbate, and is negative for binding. A member that reacted in every start, or in effect in its lowest structure, is missing. Reactions weren't searched for and no barrier was calculated, so a member with no remark on a lower product may be only metastable too. Members can also differ in their cell, as each one's coverage shows, and unlike surfaces in their slab's thickness and in how fully they're ended."], "members": [{"member": "SiH3(NMe2)", "note": "0.8 per nm²; N bonded to the surface's Cu at 1.95 Å; counted from another form of the clean slab, 0.11 eV below its first in r²SCAN+rVV10; the search also met a lower product of a reaction, at -2.84 eV in r²SCAN+rVV10; its class is unchecked against measurements", "r²SCAN+rVV10": -1.67, "rev-vdW-DF2": -1.45, "RPBE-D3": -1.79, "HSE06-D3": -1.79, "ωB97M-V": -1.78}, {"member": "SiH3(NiPr2)", "note": "0.8 per nm²; H bonded to the surface's Cu at 1.54 Å; counted from another form of the clean slab, 0.11 eV below its first in r²SCAN+rVV10; the search also met a lower product of a reaction, at -2.63 eV in r²SCAN+rVV10; its class is unchecked against measurements", "r²SCAN+rVV10": -1.4, "rev-vdW-DF2": -1.14, "RPBE-D3": -1.54, "HSE06-D3": -1.58, "ωB97M-V": -1.36}, {"member": "SiH3(NSi2H6)", "note": "0.8 per nm²; Si bonded to the surface's O at 1.70 Å, with 2 Si–H bonds much stretched; counted from a metastable form of the clean slab; the search also met a lower product of a reaction, at -2.83 eV in r²SCAN+rVV10; its class is unchecked against measurements; its own record has a doubt", "r²SCAN+rVV10": -1.65, "rev-vdW-DF2": -1.41, "RPBE-D3": -1.8, "HSE06-D3": -2.16, "ωB97M-V": -1.94}], "agreement": {"margin": 0.05, "all methods": {"on_each_member's_sign": {"agree": 3, "disagree": 0}, "on_each_pair's_order": {"agree": 2, "disagree": 0, "too_close_to_tell": 1}}, "rev-vdW-DF2 against r²SCAN+rVV10": {"on_each_member's_sign": {"agree": 3, "disagree": 0}, "on_each_pair's_order": {"agree": 2, "disagree": 0, "too_close_to_tell": 1}, "mean_difference": 0.24, "mean_absolute_difference_as_percent_of_the_mean_size": 15.3, "mean_absolute_difference_in_changes_between_members_as_percent_of_their_mean_size": 14.8}, "RPBE-D3 against r²SCAN+rVV10": {"on_each_member's_sign": {"agree": 3, "disagree": 0}, "on_each_pair's_order": {"agree": 2, "disagree": 0, "too_close_to_tell": 1}, "mean_difference": -0.137, "mean_absolute_difference_as_percent_of_the_mean_size": 8.7, "mean_absolute_difference_in_changes_between_members_as_percent_of_their_mean_size": 11.1}, "HSE06-D3 against r²SCAN+rVV10": {"on_each_member's_sign": {"agree": 3, "disagree": 0}, "on_each_pair's_order": {"agree": 2, "disagree": 0, "too_close_to_tell": 1}, "mean_difference": -0.27, "mean_absolute_difference_as_percent_of_the_mean_size": 17.2, "mean_absolute_difference_in_changes_between_members_as_percent_of_their_mean_size": 144.4}, "ωB97M-V against r²SCAN+rVV10": {"on_each_member's_sign": {"agree": 3, "disagree": 0}, "on_each_pair's_order": {"agree": 2, "disagree": 0, "too_close_to_tell": 1}, "mean_difference": -0.12, "mean_absolute_difference_as_percent_of_the_mean_size": 9.3, "mean_absolute_difference_in_changes_between_members_as_percent_of_their_mean_size": 122.2}}}]}